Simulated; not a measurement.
{"formula": "MgNi2In2", "space_group": "P-3m1", "property": "plasma frequency and Fermi velocity", "method": {"name": "r²SCAN", "program": "The DFT code and BoltzTraP2 26.3.1", "known_error": "In our tests on 28 metals, its plasma frequencies missed the measured ones by 13% in the median and were mostly too high, most of all in the magnets Fe and FeSn, at 1.7 and 2.6 times the measured."}, "notes": ["BoltzTraP2 interpolated the bands from 238 irreducible k-points. The sums over the Fermi surface are at 300 K, without spin–orbit coupling. The plasma frequency is Drude's, unscreened. All electrons are taken to have one mean free path λ, which isn't calculated. Correlations that make electrons heavier are left out."], "caution": "The crystal's structure or ground state is in some doubt; see the notes after the results.", "structure": {"cell": {"a": 4.34, "c": 5.229}, "sites": [["Mg", "1a", 0, 0, 0], ["Ni", "2d", "1/3", "2/3", 0.1436], ["In", "2d", "1/3", "2/3", 0.6535]], "relaxed_in": "r²SCAN", "starting_structure": "a guess, made by putting other elements into another crystal's structure, and relaxing or resizing it with learned potentials"}, "values": {"plasma_frequency_eV": 5.65, "rms_fermi_velocity_1e5_m_per_s": 7.08, "resistivity_times_mean_free_path_1e-16_ohm_m2": 11.0, "lowest_plasma_frequency_eV": 5.62, "highest_plasma_frequency_eV": 5.72, "resistivity_times_mean_free_path_along_best_axis_1e-16_ohm_m2": 11.0, "resistivity_times_mean_free_path_along_worst_axis_1e-16_ohm_m2": 11.1}, "ground_state": {"method": "r²SCAN", "program": "dft", "energy_above_hull_meV_per_atom": 4, "magnetic_order": "none"}, "notes_on_the_results": {"notes": ["The plasma frequency is 5.62 eV in the ab plane and 5.72 along c, with a root mean square of 5.65. On their own k-mesh, these sums have 0.42 states per eV and atom at the Fermi level.", "The resistivity times λ is 11.1 × 10⁻¹⁶ Ω m² in the ab plane and 11.0 along c, with a harmonic mean of 11.0.", "The remaining notes are on the crystal's structure and ground state.", "Learned potentials relaxed some other structures of this formula and put them higher, and DFT didn't calculate them, so one may still be lower."]}, "run_times": {"this_property": ["r²SCAN single point with band energies, 3 runs (5 atoms, 486 k-points): from 11 s (bands at 101 k-points) to 12 s (bands at 320 k-points) on 4 vCPUs (AMD EPYC), summing to 35 s.", "BoltzTraP2, band interpolation and Boltzmann transport, 2 runs (5 atoms, 4 bands): 8 s (101 irreducible k-points) and 9 s (238 irreducible k-points) on 4 vCPUs (AMD EPYC).", "Together these used 3.5 vCPU-minutes."]}}